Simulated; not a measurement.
{"material": "P31c Si₃N₄(10-10) on Pnma Ca₃AsN(100)", "family": "junctions of semiconductors and insulators", "design": {"substrate": "Ca3AsN", "film": "Si3N4 P31c", "fit": 1}, "method": "One abrupt interface between two stoichiometric slabs in vacuum, at 0 K, with the film strained to the substrate. Indices are on the axes of each space group's standard setting. Each crystal was relaxed beforehand in r²SCAN+rVV10 in VASP. The learned potential PET-MAD ranked its faces and endings, and with D3 chose the arrangement, and but for magnetic metals and some other magnets set the film's thinning and inner displacements and each slab's far face, which DFT holds as they are. r²SCAN+rVV10 in our DFT code (PAW, 480 eV, dipole correction) relaxed up to 6 Å on each side of the interface, and the same atoms of each slab alone, for up to three pairs of endings. The values are those of the pair with the highest work of separation less the cost of its two cuts, which is the potential's less what the bare slabs gain in DFT. Band edges are those of the unstrained bulk crystals in HSE06, plus any spin–orbit shift from r²SCAN in VASP, lined up by the atoms' potentials in each slab's middle, and followed to the interface along any field there.", "check_against_measurements": {"summary": "The valence offsets were compared with published measurements on 103 pairs, whatever face was measured, and the conduction offsets on 40, many of them derived from measured gaps. They were 0.91 and 0.93 eV off (root mean square). Half of the valence offsets were within 0.38 eV, but 19 missed by over 1 eV, and the worst by 3.9 eV. Sorted afterwards, those with a face that is said to be made neutral by a partly filled plane, or with a warning of a field, did no better than predicting no change, and those with a gap of over 6 eV were about 1.2 eV off. The work and the dipole are unchecked. About a fifth of the library was added after this comparison: most of its magnets, ordered alloys and semimetals, every crystal of over 24 atoms, and those with Pr, Nd or a noble gas.", "properties": {"valence offset": {"bar": "missed, with a mean error in a change of 0.92 eV, against a bar of 0.35 and 1.76 for predicting no change", "least_change_taken_as_resolved": "0.95 eV"}, "conduction offset": {"bar": "missed, with a mean error in a change of 0.70 eV, against a bar of 0.35 and 1.42 for predicting no change", "least_change_taken_as_resolved": "0.95 eV"}}}, "warnings": ["Only those faces of Si₃N₄ that have small cells were tried, so it may have one of lower energy.", "Nothing tests how far the two crystals would react in time, or whether this interface could be grown. Other faces, endings or oxygen contents can give very different values."], "caution": "Some of these results are doubtful; see the notes after them.", "substrate": {"formula": "Ca3AsN", "space_group": "Pnma", "lattice_lengths_A": [6.69, 9.496, 6.699], "face": "(100)", "cells_in_the_ending": 1, "outer_planes_before_relaxing": "Ca₂, Ca₂As₂N₂ at 1.5 Å, Ca₂ at 2.9 Å", "on_the_relaxed_bare_face": "each element's outermost atom lies at a depth of 0.0 Å for Ca, 1.1 Å for N and 1.3 Å for As", "hse06_gap_eV": 1.63, "r2scan_rvv10_gap_without_spin_orbit_coupling_eV": 1.2, "spin_orbit_coupling_included": true, "bare_ionisation_energy_eV": 2.22, "bare_electron_affinity_eV": 0.59}, "film": {"formula": "Si3N4", "space_group": "P31c", "lattice_lengths_A": [7.744, 7.744, 5.614], "face": "(10-10)", "cells_in_the_ending": 1, "outer_planes_before_relaxing": "Si, SiN at 0.7 Å, N₄ at 1.2 Å, Si at 1.7 Å (the cut goes through a plane of Si₂, and leaves it partly filled, with Si)", "on_the_relaxed_bare_face": "each element's outermost atom lies at a depth of 0.0 Å for Si and 0.2 Å for N", "note": "The lattice lengths are the unstrained crystal's, and the bare levels the strained film's.", "hse06_gap_eV": 6.14, "r2scan_rvv10_gap_without_spin_orbit_coupling_eV": 5.31, "spin_orbit_coupling_included": false, "bare_ionisation_energy_eV": 6.53, "bare_electron_affinity_eV": 0.39}, "fit": "3 cells of Si₃N₄(10-10) on 2 of Ca₃AsN(100), with [1-213] along [010], in 127.2 Å² and 392 atoms; the film is strained by +0.1% and −2.5% in the plane and +0.8% along its normal", "values": {"valence_offset_eV": -3.05, "conduction_offset_eV": 1.46, "work_of_separation_J_per_m2": 2.43, "shortest_distance_across_A": 1.66, "interface_dipole_eV": 1.26, "alignment": "straddling (type I), with the lower conduction edge in Ca₃AsN and the higher valence edge in Ca₃AsN"}, "standard_errors": {"valence_offset_eV": 0.06, "conduction_offset_eV": 0.06, "interface_dipole_eV": 0.06}, "definitions": {"valence_offset_eV": "The film's valence edge less the substrate's.", "conduction_offset_eV": "The film's conduction edge less the substrate's.", "work_of_separation_J_per_m2": "The energy to part the interface into two relaxed slabs, with the film still strained.", "shortest_distance_across_A": "The shortest distance between an atom of the substrate and one of the film.", "interface_dipole_eV": "How far joining raises the film's levels against the substrate's, from where a common vacuum level puts them.", "standard_errors": "Rough allowances for tied endings, a field in a slab, charge in r²SCAN's bands or a semimetal's gap on the k-mesh. They aren't statistical, and leave out the method's own error."}, "search": ["the learned potential PET-MAD, with D3's dispersion, relaxed 96 placings of 4 pairs of endings, and has a work of separation of 2.61 J/m² for this one", "Ca₃AsN ends, before relaxing and in one cell of its face, in Ca₂, Ca₂As₂N₂ at 1.5 Å, Ca₂ at 2.9 Å", "Si₃N₄ ends, before relaxing and in one cell of its face, in Si, SiN at 0.7 Å, N₄ at 1.2 Å, Si at 1.7 Å (the cut goes through a plane of Si₂, and leaves it partly filled, with Si)"], "other_endings": ["in the same DFT with Ca₃AsN ending in Ca, Ca at 0.4 Å, Ca₂As₂N₂ at 1.9 Å (the cut goes through a plane of Ca₂, and leaves it partly filled, with Ca), which ranks 0.10 J/m² behind: valence offset −2.58 eV, conduction offset +1.93 eV, dipole +1.72 eV and work of separation 2.40 J/m², with a bare ionisation energy of 2.24 eV for Ca₃AsN and Si–N nearest across (its joined cell's furthest atom, of Ca, moved 3.50 Å; less sure, for a field in a slab, states deep in a bare slab's gap, a rearranged joined cell and the start of a reaction or of mixing)", "in the same DFT with Si₃N₄ ending in N₂, Si₂N at 0.5 Å, Si at 1.1 Å, Si at 1.7 Å (the cut goes through a plane of N₄, and leaves it partly filled, with N₂), which ranks 1.28 J/m² behind: valence offset −2.21 eV, conduction offset +2.30 eV, dipole +3.95 eV and work of separation 1.17 J/m², with a bare ionisation energy of 8.39 eV for Si₃N₄ and N–Ca nearest across (its joined cell's furthest atom, of Ca, moved 2.43 Å; less sure, for next to no gap in the joined cell, a rearranged joined cell, a rearranged bare slab and the start of a reaction or of mixing)"], "bonding": "shortest distance across 1.66 Å (Si–N, the film's atom first); contacts within 1.17 times their covalent radii and 0.7 Å of both atoms' shortest: Si–N 0.8 per nm² at 1.66 Å, Si–As 1.6 per nm² at 2.26–2.37 Å, N–Ca 8.6 per nm² at 2.32–2.89 Å, Si–Ca 1.6 per nm² at 2.85–3.05 Å", "structure": {"cell_A": [[0.0, 9.496, 0.0], [-13.399, 0.0, 0.0], [0.0, 0.0, 56.0]], "symbols": "Ca Ca As Ca N N Ca As Ca Ca Ca Ca As Ca N N Ca As Ca Ca Ca Ca As Ca N N Ca As Ca Ca Ca Ca As Ca N N Ca As Ca Ca Ca Ca As Ca N N Ca As Ca Ca Ca Ca As Ca N N Ca As Ca Ca Ca Ca As Ca N N Ca As Ca Ca Ca Ca As Ca N N Ca As Ca Ca Ca Ca As Ca N N Ca As Ca Ca Ca Ca As Ca N N Ca As Ca Ca Ca Ca As Ca N N Ca As Ca Ca Ca Ca As Ca N N Ca As Ca Ca Ca Ca As Ca N N Ca As Ca Ca Ca Ca As Ca N N Ca As Ca Ca Si Si N N N N N Si Si Si Si N N N N N N Si Si Si Si N N N N N Si Si Si Si N N N N N Si Si Si Si N N N N N N Si Si Si Si N N N N N Si Si Si Si N N N N N Si Si Si Si N N N N N N Si Si Si Si N N N N N Si Si Si Si N N N N N Si Si Si Si N N N N N N Si Si Si Si N N N N N Si Si Si Si N N N N N Si Si Si Si N N N N N N Si Si Si Si N N N N N Si Si Si Si N N N N N Si Si Si Si N N N N N N Si Si Si Si N N N N N Si Si Si Si N N N N N Si Si Si Si N N N N N N Si Si Si Si N N N N N Si Si Si Si N N N N N Si Si Si Si N N N N N N Si Si Si Si N N N N N Si Si Si Si N N N N N Si Si Si Si N N N N N N Si Si Si Si N N N N N Si Si", "substrate_atoms": 140, "positions_from_the_learned_potential_A": [[-5.37, 4.79, 6.62], [-5.37, 9.46, 6.62], [-13.2, 2.38, 7.92], [-3.02, 7.12, 7.73], [-3.48, 4.78, 7.78], [-3.48, 9.46, 7.78], [-3.29, 2.37, 7.81], [-6.57, 7.13, 7.99], [-1.41, 4.64, 9.13], [-1.41, 0.1, 9.13], [-4.76, 4.88, 9.74], [-4.76, 9.36, 9.74], [-3.3, 2.38, 11.03], [-0.23, 7.12, 11.1], [-6.71, 4.75, 11.11], [-6.71, 9.49, 11.11], [-6.51, 2.37, 11.1], [-3.33, 7.12, 11.23], [-1.87, 4.58, 12.56], [-1.87, 0.17, 12.56], [-5.22, 4.92, 12.96], [-5.22, 9.33, 12.96], [-0.01, 2.37, 14.35], [-3.12, 7.12, 14.4], [-3.35, 4.75, 14.43], [-3.35, 0.0, 14.43], [-3.58, 2.37, 14.46], [-6.69, 7.12, 14.52], [-1.48, 4.58, 15.91], [-1.48, 0.17, 15.91], [-4.82, 4.92, 16.31], [-4.82, 9.33, 16.31], [-3.34, 2.37, 17.69], [-0.23, 7.12, 17.75], [-6.7, 4.75, 17.78], [-6.7, 0.0, 17.78], [-6.47, 2.37, 17.81], [-3.36, 7.12, 17.86], [-1.87, 4.58, 19.25], [-1.87, 0.17, 19.25], [-5.22, 4.92, 19.65], [-5.22, 9.33, 19.65], [-0.01, 2.37, 21.04], [-3.12, 7.12, 21.1], [-3.35, 4.75, 21.12], [-3.35, 0.0, 21.12], [-3.58, 2.37, 21.15], [-6.69, 7.12, 21.21], [-1.48, 4.58, 22.6], [-1.48, 0.17, 22.6], [-4.82, 4.92, 23.0], [-4.82, 9.33, 23.0], [-3.31, 2.41, 24.32], [-0.2, 7.1, 24.41], [-6.71, 4.76, 24.47], [-6.72, 9.46, 24.42], [-6.6, 2.33, 24.33], [-3.29, 7.06, 24.34], [-1.57, 4.57, 26.28], [-1.88, 0.07, 25.76], [-4.94, 4.56, 25.99], [-5.25, 9.43, 26.3], [-0.45, 2.07, 27.62], [-3.35, 6.99, 27.36], [-3.5, 4.58, 27.87], [-3.27, 9.35, 27.52], [-3.62, 2.15, 27.83], [-6.27, 7.26, 27.91], [-2.59, 4.68, 30.0], [-1.64, 9.01, 28.96], [-12.07, 4.79, 6.62], [-12.07, 9.46, 6.62], [-6.5, 2.38, 7.92], [-9.72, 7.12, 7.73], [-10.18, 4.78, 7.78], [-10.18, 9.46, 7.78], [-9.99, 2.37, 7.81], [-13.27, 7.13, 7.99], [-8.11, 4.64, 9.13], [-8.11, 0.1, 9.13], [-11.46, 4.88, 9.74], [-11.46, 9.36, 9.74], [-10.0, 2.38, 11.03], [-6.93, 7.12, 11.1], [-0.01, 4.75, 11.11], [-0.01, 9.49, 11.11], [-13.21, 2.37, 11.1], [-10.03, 7.12, 11.23], [-8.57, 4.58, 12.56], [-8.57, 0.17, 12.56], [-11.92, 4.92, 12.96], [-11.92, 9.33, 12.96], [-6.71, 2.37, 14.35], [-9.82, 7.12, 14.4], [-10.05, 4.75, 14.43], [-10.05, 0.0, 14.43], [-10.28, 2.37, 14.46], [-13.39, 7.12, 14.52], [-8.17, 4.58, 15.91], [-8.17, 0.17, 15.91], [-11.52, 4.92, 16.31], [-11.52, 9.33, 16.31], [-10.04, 2.37, 17.69], [-6.93, 7.12, 17.75], [0.0, 4.75, 17.78], [0.0, 0.0, 17.78], [-13.16, 2.37, 17.81], [-10.06, 7.12, 17.86], [-8.57, 4.58, 19.25], [-8.57, 0.17, 19.25], [-11.92, 4.92, 19.65], [-11.92, 9.33, 19.65], [-6.71, 2.37, 21.04], [-9.82, 7.12, 21.1], [-10.05, 4.75, 21.12], [-10.05, 0.0, 21.12], [-10.28, 2.37, 21.15], [-13.39, 7.12, 21.21], [-8.17, 4.58, 22.6], [-8.17, 0.17, 22.6], [-11.52, 4.92, 23.0], [-11.52, 9.33, 23.0], [-9.98, 2.41, 24.27], [-6.97, 7.11, 24.49], [-13.29, 4.73, 24.56], [-13.34, 0.07, 24.39], [-13.06, 2.41, 24.45], [-10.02, 7.15, 24.48], [-8.43, 4.42, 26.22], [-8.66, 0.27, 26.04], [-11.6, 5.34, 26.46], [-11.86, 9.32, 26.27], [-6.63, 2.32, 27.26], [-11.23, 8.47, 29.33], [-9.91, 4.63, 28.18], [-10.18, 0.44, 27.89], [-10.96, 2.48, 28.45], [-0.15, 7.19, 27.42], [-5.73, 4.4, 29.0], [-8.28, 0.88, 29.25], [-7.28, 6.63, 49.38], [-10.55, 6.3, 48.7], [-10.6, 4.67, 49.21], [-8.82, 6.66, 48.86], [-11.8, 7.25, 49.05], [-1.77, 8.57, 48.85], [-12.56, 0.23, 48.5], [-0.76, 0.36, 48.22], [-11.42, 1.18, 47.7], [-8.67, 6.69, 47.05], [-11.9, 8.25, 47.74], [-10.62, 9.32, 47.03], [-10.31, 6.44, 46.89], [-1.05, 0.64, 46.55], [-12.16, 2.23, 46.53], [-12.55, 4.99, 46.52], [-12.97, 7.8, 46.39], [-9.21, 9.4, 46.07], [-10.92, 5.14, 46.0], [-0.27, 9.07, 45.46], [-12.01, 1.99, 44.85], [-1.44, 8.37, 44.42], [-12.61, 0.44, 44.44], [-9.33, 9.04, 44.35], [-11.03, 5.17, 44.28], [-8.48, 6.31, 43.97], [-8.15, 7.97, 43.69], [-9.83, 0.85, 43.32], [-9.82, 5.6, 43.13], [-12.62, 0.05, 42.76], [-12.95, 7.89, 42.48], [-11.03, 0.42, 42.17], [-0.4, 1.13, 42.1], [-12.62, 5.22, 42.0], [-10.36, 6.78, 41.98], [-12.01, 6.77, 41.55], [-9.19, 7.52, 40.96], [-10.88, 0.43, 40.44], [-9.17, 4.66, 40.41], [-8.41, 6.2, 40.16], [-12.5, 0.31, 39.87], [-12.18, 7.01, 39.85], [-9.95, 8.6, 39.84], [-1.34, 8.22, 39.81], [-10.65, 4.61, 39.53], [-6.94, 6.24, 39.27], [-13.11, 8.34, 39.25], [-11.42, 5.93, 38.73], [-9.78, 8.35, 38.14], [-12.6, 5.19, 37.71], [-10.39, 6.8, 37.69], [-7.1, 5.88, 37.59], [-13.26, 8.34, 37.52], [-10.72, 9.47, 37.21], [-10.38, 1.64, 36.93], [-7.59, 7.18, 36.56], [-12.06, 8.76, 36.37], [-10.38, 6.39, 36.0], [-10.72, 4.72, 35.72], [-8.8, 6.79, 35.41], [-11.57, 7.48, 35.31], [-1.44, 8.37, 35.24], [-12.61, 0.45, 35.25], [-0.85, 0.42, 34.82], [-11.44, 1.16, 34.24], [-8.68, 6.74, 33.7], [-11.44, 7.81, 33.61], [-10.73, 9.38, 33.3], [-10.3, 6.61, 33.16], [-9.93, 3.8, 33.12], [-7.79, 5.38, 33.14], [-12.49, 4.9, 32.79], [-12.84, 7.78, 32.58], [-9.55, 0.26, 32.08], [-10.82, 5.14, 32.54], [-0.31, 9.13, 31.95], [-11.96, 1.88, 31.5], [-1.48, 8.12, 31.21], [-12.93, 0.61, 30.75], [-9.39, 8.82, 30.68], [-10.97, 5.15, 30.81], [-8.43, 6.15, 30.46], [-8.2, 7.73, 30.99], [-9.57, 4.95, 29.77], [-2.81, 0.29, 49.38], [-6.09, 9.47, 48.7], [-6.14, 7.83, 49.21], [-4.35, 0.33, 48.86], [-7.33, 0.92, 49.05], [-10.7, 2.23, 48.85], [-8.09, 3.4, 48.5], [-9.69, 3.52, 48.22], [-6.95, 4.34, 47.7], [-4.2, 0.36, 47.05], [-7.44, 1.92, 47.74], [-6.16, 2.99, 47.03], [-5.85, 0.11, 46.89], [-9.99, 3.8, 46.55], [-7.69, 5.39, 46.53], [-8.08, 8.16, 46.52], [-8.51, 1.47, 46.39], [-4.74, 3.07, 46.07], [-6.45, 8.3, 46.0], [-9.2, 2.74, 45.46], [-7.54, 5.16, 44.85], [-10.37, 2.04, 44.42], [-8.15, 3.61, 44.44], [-4.87, 2.71, 44.35], [-6.56, 8.34, 44.28], [-4.02, 9.47, 43.97], [-3.68, 1.64, 43.69], [-5.36, 4.01, 43.32], [-5.36, 8.76, 43.13], [-8.15, 3.22, 42.76], [-8.48, 1.56, 42.48], [-6.56, 3.59, 42.17], [-9.33, 4.3, 42.1], [-8.15, 8.39, 42.0], [-5.9, 0.45, 41.98], [-7.55, 0.44, 41.55], [-4.72, 1.19, 40.96], [-6.41, 3.59, 40.44], [-4.71, 7.83, 40.41], [-3.95, 9.36, 40.16], [-8.04, 3.47, 39.87], [-7.72, 0.68, 39.85], [-5.48, 2.27, 39.84], [-10.27, 1.89, 39.81], [-6.18, 7.78, 39.53], [-2.47, 9.41, 39.27], [-8.65, 2.01, 39.25], [-6.95, 9.1, 38.73], [-5.32, 2.02, 38.14], [-8.13, 8.36, 37.71], [-5.92, 0.47, 37.69], [-2.63, 9.04, 37.59], [-8.79, 2.01, 37.52], [-6.25, 3.14, 37.21], [-5.91, 4.8, 36.93], [-3.13, 0.85, 36.56], [-7.59, 2.43, 36.37], [-5.92, 0.05, 36.0], [-6.25, 7.89, 35.72], [-4.33, 0.48, 35.39], [-7.09, 1.15, 35.31], [-10.37, 2.03, 35.24], [-8.13, 3.6, 35.24], [-9.78, 3.58, 34.82], [-6.97, 4.33, 34.22], [-4.21, 0.43, 33.68], [-6.96, 1.51, 33.62], [-6.23, 3.06, 33.27], [-5.83, 0.3, 33.15], [-5.48, 7.0, 33.15], [-3.33, 8.55, 33.16], [-8.08, 8.06, 32.8], [-8.36, 1.44, 32.62], [-5.1, 3.49, 32.0], [-6.4, 8.32, 32.59], [-9.22, 2.77, 31.93], [-7.62, 5.03, 31.46], [-10.33, 1.71, 31.16], [-8.49, 3.72, 30.73], [-4.76, 2.71, 30.51], [-6.54, 8.27, 30.86], [-3.99, 9.35, 30.48], [-3.75, 1.48, 30.94], [-5.17, 8.08, 29.84], [-11.74, 3.46, 49.38], [-1.62, 3.14, 48.7], [-1.67, 1.5, 49.21], [-13.29, 3.5, 48.86], [-2.86, 4.08, 49.05], [-6.23, 5.4, 48.85], [-3.63, 6.56, 48.5], [-5.22, 6.69, 48.22], [-2.48, 7.51, 47.7], [-13.13, 3.52, 47.05], [-2.97, 5.09, 47.74], [-1.69, 6.16, 47.03], [-1.38, 3.27, 46.89], [-5.52, 6.97, 46.55], [-3.23, 8.56, 46.53], [-3.61, 1.83, 46.52], [-4.04, 4.64, 46.39], [-0.28, 6.23, 46.07], [-1.98, 1.97, 46.0], [-4.74, 5.91, 45.46], [-3.08, 8.32, 44.85], [-5.9, 5.2, 44.42], [-3.68, 6.77, 44.44], [-0.4, 5.88, 44.35], [-2.09, 2.01, 44.28], [-12.95, 3.14, 43.97], [-12.61, 4.8, 43.69], [-0.89, 7.18, 43.32], [-0.89, 2.43, 43.13], [-3.68, 6.39, 42.76], [-4.02, 4.72, 42.48], [-2.1, 6.75, 42.17], [-4.86, 7.46, 42.1], [-3.68, 2.06, 42.0], [-1.43, 3.61, 41.98], [-3.08, 3.61, 41.55], [-0.25, 4.35, 40.96], [-1.95, 6.76, 40.44], [-0.24, 1.5, 40.41], [-12.88, 3.03, 40.16], [-3.57, 6.64, 39.87], [-3.25, 3.85, 39.85], [-1.02, 5.43, 39.84], [-5.8, 5.05, 39.81], [-1.71, 1.45, 39.53], [-11.4, 3.08, 39.27], [-4.18, 5.18, 39.25], [-2.49, 2.77, 38.73], [-0.85, 5.19, 38.14], [-3.66, 2.03, 37.71], [-1.45, 3.64, 37.69], [-11.57, 2.71, 37.59], [-4.33, 5.17, 37.52], [-1.78, 6.31, 37.21], [-1.45, 7.97, 36.93], [-12.06, 4.01, 36.56], [-3.12, 5.6, 36.37], [-1.45, 3.22, 36.0], [-1.79, 1.56, 35.72], [-13.27, 3.62, 35.39], [-2.62, 4.31, 35.3], [-5.91, 5.19, 35.24], [-3.68, 6.78, 35.26], [-5.32, 6.75, 34.84], [-2.52, 7.51, 34.24], [-13.12, 3.6, 33.68], [-2.48, 4.67, 33.61], [-1.79, 6.25, 33.3], [-1.36, 3.46, 33.11], [-1.01, 0.66, 33.12], [-12.23, 2.21, 33.15], [-3.59, 1.72, 32.72], [-3.87, 4.64, 32.58], [-0.7, 6.67, 32.01], [-1.9, 1.98, 32.53], [-4.81, 5.96, 31.98], [-3.14, 8.22, 31.49], [-5.95, 4.92, 31.26], [-4.03, 6.9, 30.76], [-0.58, 5.63, 30.69], [-2.01, 1.94, 30.73], [-12.73, 3.08, 30.53], [-12.64, 4.72, 30.99], [-0.48, 1.96, 29.9]], "relaxed_positions_A": [[-5.37, 4.79, 6.62], [-5.37, 9.46, 6.62], [-13.2, 2.38, 7.92], [-3.02, 7.12, 7.73], [-3.48, 4.78, 7.78], [-3.48, 9.46, 7.78], [-3.29, 2.37, 7.81], [-6.57, 7.13, 7.99], [-1.41, 4.64, 9.13], [-1.41, 0.1, 9.13], [-4.76, 4.88, 9.74], [-4.76, 9.36, 9.74], [-3.3, 2.38, 11.03], [-0.23, 7.12, 11.1], [-6.71, 4.75, 11.11], [-6.71, 9.49, 11.11], [-6.51, 2.37, 11.1], [-3.33, 7.12, 11.23], [-1.87, 4.58, 12.56], [-1.87, 0.17, 12.56], [-5.22, 4.92, 12.96], [-5.22, 9.33, 12.96], [-0.01, 2.37, 14.35], [-3.12, 7.12, 14.4], [-3.35, 4.75, 14.43], [-3.35, 0.0, 14.43], [-3.58, 2.37, 14.46], [-6.69, 7.12, 14.52], [-1.48, 4.58, 15.91], [-1.48, 0.17, 15.91], [-4.82, 4.92, 16.31], [-4.82, 9.33, 16.31], [-3.34, 2.37, 17.69], [-0.23, 7.12, 17.75], [-6.7, 4.75, 17.78], [-6.7, 0.0, 17.78], [-6.47, 2.37, 17.81], [-3.36, 7.12, 17.86], [-1.87, 4.58, 19.25], [-1.87, 0.17, 19.25], [-5.22, 4.92, 19.65], [-5.22, 9.33, 19.65], [-0.01, 2.37, 21.04], [-3.12, 7.12, 21.1], [-3.35, 4.75, 21.12], [-3.35, 0.0, 21.12], [-3.58, 2.37, 21.15], [-6.69, 7.12, 21.21], [-1.48, 4.58, 22.6], [-1.48, 0.17, 22.6], [-4.82, 4.92, 23.0], [-4.82, 9.33, 23.0], [-3.32, 2.42, 24.37], [-0.2, 7.1, 24.4], [-6.73, 4.76, 24.48], [-6.73, 9.46, 24.44], [-6.57, 2.33, 24.36], [-3.3, 7.05, 24.37], [-1.59, 4.6, 26.23], [-1.88, 0.03, 25.79], [-4.99, 4.65, 26.01], [-5.29, 9.4, 26.33], [-0.47, 2.07, 27.66], [-3.35, 6.99, 27.38], [-3.53, 4.6, 27.89], [-3.31, 9.33, 27.57], [-3.61, 2.18, 27.68], [-6.29, 7.22, 27.95], [-2.56, 4.67, 29.95], [-1.65, 9.04, 28.99], [-12.07, 4.79, 6.62], [-12.07, 9.46, 6.62], [-6.5, 2.38, 7.92], [-9.72, 7.12, 7.73], [-10.18, 4.78, 7.78], [-10.18, 9.46, 7.78], [-9.99, 2.37, 7.81], [-13.27, 7.13, 7.99], [-8.11, 4.64, 9.13], [-8.11, 0.1, 9.13], [-11.46, 4.88, 9.74], [-11.46, 9.36, 9.74], [-10.0, 2.38, 11.03], [-6.93, 7.12, 11.1], [-0.01, 4.75, 11.11], [-0.01, 9.49, 11.11], [-13.21, 2.37, 11.1], [-10.03, 7.12, 11.23], [-8.57, 4.58, 12.56], [-8.57, 0.17, 12.56], [-11.92, 4.92, 12.96], [-11.92, 9.33, 12.96], [-6.71, 2.37, 14.35], [-9.82, 7.12, 14.4], [-10.05, 4.75, 14.43], [-10.05, 0.0, 14.43], [-10.28, 2.37, 14.46], [-13.39, 7.12, 14.52], [-8.17, 4.58, 15.91], [-8.17, 0.17, 15.91], [-11.52, 4.92, 16.31], [-11.52, 9.33, 16.31], [-10.04, 2.37, 17.69], [-6.93, 7.12, 17.75], [0.0, 4.75, 17.78], [0.0, 0.0, 17.78], [-13.16, 2.37, 17.81], [-10.06, 7.12, 17.86], [-8.57, 4.58, 19.25], [-8.57, 0.17, 19.25], [-11.92, 4.92, 19.65], [-11.92, 9.33, 19.65], [-6.71, 2.37, 21.04], [-9.82, 7.12, 21.1], [-10.05, 4.75, 21.12], [-10.05, 0.0, 21.12], [-10.28, 2.37, 21.15], [-13.39, 7.12, 21.21], [-8.17, 4.58, 22.6], [-8.17, 0.17, 22.6], [-11.52, 4.92, 23.0], [-11.52, 9.33, 23.0], [-10.02, 2.42, 24.32], [-6.99, 7.11, 24.42], [-13.29, 4.73, 24.59], [-13.36, 0.05, 24.41], [-13.09, 2.4, 24.42], [-10.05, 7.16, 24.51], [-8.44, 4.43, 26.22], [-8.67, 0.26, 26.03], [-11.62, 5.34, 26.42], [-11.86, 9.29, 26.25], [-6.66, 2.32, 27.29], [-11.19, 8.44, 29.29], [-9.93, 4.63, 28.21], [-10.18, 0.44, 27.89], [-10.98, 2.49, 28.33], [-0.17, 7.17, 27.46], [-5.71, 4.36, 29.02], [-8.33, 0.92, 29.25], [-7.26, 6.63, 49.42], [-10.54, 6.31, 48.74], [-10.59, 4.67, 49.25], [-8.8, 6.67, 48.9], [-11.78, 7.25, 49.09], [-1.75, 8.57, 48.9], [-12.54, 0.23, 48.54], [-0.74, 0.36, 48.27], [-11.4, 1.18, 47.74], [-8.65, 6.69, 47.1], [-11.89, 8.26, 47.79], [-10.61, 9.33, 47.07], [-10.3, 6.44, 46.93], [-1.04, 0.64, 46.59], [-12.14, 2.23, 46.58], [-12.53, 4.99, 46.56], [-12.96, 7.81, 46.44], [-9.2, 9.4, 46.12], [-10.9, 5.14, 46.04], [-0.26, 9.07, 45.51], [-11.99, 2.0, 44.9], [-1.42, 8.37, 44.46], [-12.6, 0.45, 44.48], [-9.32, 9.05, 44.39], [-11.01, 5.17, 44.32], [-8.47, 6.31, 44.01], [-8.13, 7.97, 43.73], [-9.81, 0.85, 43.36], [-9.81, 5.6, 43.17], [-12.6, 0.06, 42.8], [-12.94, 7.89, 42.52], [-11.01, 0.42, 42.21], [-0.38, 1.14, 42.14], [-12.6, 5.23, 42.05], [-10.35, 6.78, 42.02], [-12.0, 6.77, 41.6], [-9.17, 7.52, 41.01], [-10.87, 0.43, 40.49], [-9.16, 4.66, 40.46], [-8.4, 6.2, 40.2], [-12.49, 0.31, 39.92], [-12.17, 7.02, 39.89], [-9.93, 8.6, 39.89], [-1.32, 8.22, 39.86], [-10.63, 4.62, 39.57], [-6.92, 6.25, 39.32], [-13.1, 8.34, 39.29], [-11.41, 5.94, 38.77], [-9.77, 8.36, 38.18], [-12.58, 5.2, 37.76], [-10.37, 6.81, 37.73], [-7.08, 5.88, 37.63], [-13.24, 8.34, 37.56], [-10.7, 9.47, 37.25], [-10.37, 1.64, 36.97], [-7.58, 7.18, 36.61], [-12.04, 8.76, 36.41], [-10.37, 6.39, 36.04], [-10.7, 4.72, 35.77], [-8.78, 6.8, 35.45], [-11.55, 7.48, 35.36], [-1.44, 8.37, 35.29], [-12.59, 0.45, 35.3], [-0.83, 0.42, 34.86], [-11.42, 1.16, 34.27], [-8.67, 6.75, 33.73], [-11.43, 7.81, 33.65], [-10.72, 9.38, 33.35], [-10.29, 6.61, 33.21], [-9.91, 3.8, 33.16], [-7.77, 5.39, 33.18], [-12.47, 4.9, 32.83], [-12.83, 7.78, 32.63], [-9.54, 0.26, 32.12], [-10.8, 5.15, 32.57], [-0.29, 9.13, 31.98], [-11.94, 1.89, 31.52], [-1.47, 8.12, 31.25], [-12.91, 0.61, 30.78], [-9.39, 8.83, 30.7], [-10.96, 5.15, 30.85], [-8.43, 6.16, 30.5], [-8.18, 7.75, 31.0], [-9.57, 4.95, 29.79], [-2.79, 0.3, 49.42], [-6.07, 9.47, 48.74], [-6.12, 7.84, 49.25], [-4.34, 0.34, 48.9], [-7.31, 0.92, 49.09], [-10.68, 2.24, 48.9], [-8.08, 3.4, 48.54], [-9.67, 3.53, 48.27], [-6.94, 4.35, 47.74], [-4.19, 0.36, 47.1], [-7.42, 1.92, 47.79], [-6.14, 3.0, 47.07], [-5.83, 0.11, 46.93], [-9.97, 3.81, 46.59], [-7.68, 5.4, 46.58], [-8.07, 8.16, 46.56], [-8.49, 1.47, 46.44], [-4.73, 3.07, 46.12], [-6.43, 8.31, 46.04], [-9.19, 2.74, 45.51], [-7.53, 5.16, 44.9], [-10.35, 2.04, 44.46], [-8.13, 3.61, 44.48], [-4.85, 2.72, 44.39], [-6.55, 8.34, 44.32], [-4.0, 9.47, 44.01], [-3.67, 1.64, 43.73], [-5.34, 4.02, 43.36], [-5.34, 8.76, 43.17], [-8.14, 3.22, 42.8], [-8.47, 1.56, 42.52], [-6.55, 3.59, 42.21], [-9.31, 4.3, 42.14], [-8.13, 8.39, 42.05], [-5.88, 0.45, 42.02], [-7.53, 0.44, 41.6], [-4.7, 1.19, 41.01], [-6.4, 3.6, 40.49], [-4.69, 7.83, 40.46], [-3.93, 9.37, 40.2], [-8.02, 3.47, 39.92], [-7.7, 0.69, 39.89], [-5.47, 2.27, 39.89], [-10.25, 1.89, 39.86], [-6.16, 7.78, 39.57], [-2.46, 9.41, 39.32], [-8.63, 2.01, 39.29], [-6.94, 9.1, 38.77], [-5.3, 2.02, 38.18], [-8.12, 8.36, 37.76], [-5.91, 0.48, 37.73], [-2.62, 9.05, 37.63], [-8.78, 2.01, 37.56], [-6.24, 3.14, 37.25], [-5.9, 4.81, 36.97], [-3.11, 0.85, 36.61], [-7.57, 2.43, 36.41], [-5.9, 0.06, 36.04], [-6.24, 7.89, 35.77], [-4.32, 0.48, 35.44], [-7.07, 1.16, 35.36], [-10.36, 2.03, 35.29], [-8.12, 3.61, 35.28], [-9.76, 3.58, 34.85], [-6.96, 4.34, 34.25], [-4.2, 0.44, 33.72], [-6.94, 1.51, 33.66], [-6.22, 3.06, 33.32], [-5.82, 0.3, 33.2], [-5.47, 7.0, 33.19], [-3.31, 8.56, 33.2], [-8.07, 8.07, 32.83], [-8.35, 1.44, 32.68], [-5.09, 3.49, 32.04], [-6.39, 8.33, 32.61], [-9.2, 2.78, 31.97], [-7.6, 5.04, 31.49], [-10.31, 1.71, 31.21], [-8.47, 3.73, 30.77], [-4.76, 2.72, 30.55], [-6.52, 8.27, 30.89], [-3.98, 9.36, 30.53], [-3.74, 1.49, 30.97], [-5.15, 8.09, 29.83], [-11.73, 3.46, 49.42], [-1.61, 3.14, 48.74], [-1.66, 1.51, 49.25], [-13.27, 3.5, 48.9], [-2.85, 4.09, 49.09], [-6.22, 5.4, 48.9], [-3.61, 6.56, 48.54], [-5.21, 6.69, 48.27], [-2.47, 7.51, 47.74], [-13.12, 3.52, 47.1], [-2.96, 5.09, 47.79], [-1.68, 6.16, 47.07], [-1.36, 3.28, 46.93], [-5.51, 6.97, 46.59], [-3.21, 8.56, 46.58], [-3.6, 1.83, 46.56], [-4.03, 4.64, 46.44], [-0.26, 6.23, 46.12], [-1.97, 1.97, 46.04], [-4.72, 5.91, 45.51], [-3.06, 8.33, 44.9], [-5.89, 5.2, 44.46], [-3.67, 6.78, 44.48], [-0.38, 5.88, 44.39], [-2.08, 2.01, 44.32], [-12.93, 3.14, 44.01], [-12.6, 4.81, 43.73], [-0.88, 7.18, 43.36], [-0.88, 2.43, 43.17], [-3.67, 6.39, 42.8], [-4.0, 4.72, 42.52], [-2.08, 6.75, 42.21], [-4.85, 7.47, 42.14], [-3.67, 2.06, 42.05], [-1.41, 3.62, 42.02], [-3.06, 3.61, 41.6], [-0.24, 4.36, 41.01], [-1.93, 6.76, 40.49], [-0.22, 1.5, 40.46], [-12.86, 3.04, 40.2], [-3.56, 6.64, 39.92], [-3.23, 3.85, 39.89], [-1.0, 5.43, 39.89], [-5.79, 5.06, 39.86], [-1.7, 1.45, 39.57], [-11.39, 3.08, 39.32], [-4.17, 5.18, 39.29], [-2.47, 2.77, 38.77], [-0.83, 5.19, 38.18], [-3.65, 2.03, 37.76], [-1.44, 3.64, 37.73], [-11.55, 2.72, 37.63], [-4.31, 5.17, 37.56], [-1.77, 6.31, 37.25], [-1.43, 7.97, 36.97], [-12.04, 4.02, 36.61], [-3.11, 5.6, 36.41], [-1.44, 3.22, 36.04], [-1.77, 1.56, 35.77], [-13.25, 3.63, 35.43], [-2.6, 4.32, 35.35], [-5.9, 5.2, 35.28], [-3.66, 6.78, 35.3], [-5.3, 6.75, 34.87], [-2.5, 7.51, 34.28], [-13.11, 3.59, 33.71], [-2.47, 4.68, 33.65], [-1.78, 6.25, 33.34], [-1.35, 3.45, 33.16], [-0.99, 0.67, 33.17], [-12.21, 2.21, 33.18], [-3.58, 1.73, 32.76], [-3.87, 4.64, 32.63], [-0.69, 6.67, 32.04], [-1.89, 1.98, 32.56], [-4.79, 5.98, 32.0], [-3.13, 8.22, 31.52], [-5.93, 4.93, 31.3], [-4.0, 6.9, 30.79], [-0.58, 5.62, 30.74], [-1.99, 1.93, 30.78], [-12.73, 3.08, 30.55], [-12.63, 4.72, 31.02], [-0.47, 1.97, 29.91]], "largest_force_eV_per_A": 0.03}, "notes_on_the_results": {"warnings": ["The slab of Si₃N₄ carries a field, by which its levels are put 0.43 eV lower at the interface than in its middle. The values are less sure for that.", "Alone, the slab of Si₃N₄ has states deep in its gap, as a face that isn't fully reconstructed does. Its bare levels, the dipole and the work may therefore be far from a real surface's, and so may the line-up where the crystals hardly bond.", "The joined cell has rearranged, moving an atom of Ca in Ca₃AsN by 2.5 Å, and another search could end elsewhere.", "The crystals have begun to react or mix, and the values include that. These atoms have lost at least half of their shortest bonds to their own crystal, and are bonded to the other: 1 Ca of Ca₃AsN (from N to N)."]}, "run_times": ["structure search with the learned potential PET-MAD and D3 (392 atoms): 2,662 s on 16 vCPUs (AMD EPYC).", "r²SCAN+rVV10 potentials and edges of a bulk crystal in our DFT code, 2 runs (20 to 28 atoms): 7 to 8 s each on 16 vCPUs (AMD EPYC).", "HSE06 band edges of a bulk crystal in our DFT code (20 atoms): 8 s on 60 vCPUs (AMD EPYC).", "HSE06 band edges of a bulk crystal in our DFT code (28 atoms): 12 s on 16 vCPUs (AMD EPYC).", "r²SCAN+rVV10 relaxation of a slab in our DFT code, 9 runs (140 to 392 atoms): 167 to 4,168 s each on 16 vCPUs (AMD EPYC, Intel Xeon).", "r²SCAN+rVV10 single point of a slab in our DFT code, 7 runs (140 to 392 atoms): 82 to 631 s each on 16 vCPUs (Intel Xeon)."]}